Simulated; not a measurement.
{"series": "Local modes of W_Hf–H_i(-1) across hosts", "what_changes": "the host", "about": "These values are gathered from the members' own records, and the series may have further members that aren't given here. A pair of members is compared in the methods that have both. The methods disagree on it if two put it in opposite orders, each by more than any stated margin, and it's otherwise too close to tell if one is within that margin. Signs are counted likewise. A percentage is null where the mean size is within the margin. Agreement between methods doesn't show that they're right.", "quantities": [{"quantity": "the harmonic wavenumber of the highest local vibrational mode of the defect's light atoms and their neighbours, in cm⁻¹", "methods_and_checks": ["Plane-wave PAW DFT in VASP, by finite displacements, in cells of 64 to 224 sites. Each method relaxes the defect itself, on one fixed lattice. A mode counts as local only outside the host's phonon bands, so a defect with none may still vibrate faster than one whose mode lies in a gap between them. Another method's value is for the mode that is highest in r²SCAN, though it may not be that method's own highest. It's r²SCAN's value times their ratio, which may be from a smaller cell or fewer k-points. A small v is a vacancy. For modes of H, r²SCAN passed a check against 43 measured lines, mostly stretches, in Si, Ge, III–V and II–VI compounds and oxides. Taking the anharmonic fundamental where one is given, it was 3.3% off on average and 12% at worst, and its changes between defects in one host were 15% off, with the right sign in all 61 that were over 3%. Ten of those stretches have only a harmonic value, which was 5% too high on average. With the same anharmonic shifts, HSE06 was about 4% off (mostly too high), PBEsol 6% (mostly too low) and RPBE 3%."], "members": [{"member": "Hf₀.₅Zr₀.₅O₂ in hafnia's polar orthorhombic form, with Hf and Zr in alternate (001) planes", "note": "In r²SCAN it lies 144% above the host's phonon bands. The light atom with the largest share is H (99%), which is nearest to W at 1.71 Å and O at 2.01 Å.", "r²SCAN": 1910.0, "HSE06": 1907.0, "PBEsol": 1842.0, "RPBE": 1867.0}, {"member": "monoclinic HfO₂", "note": "In r²SCAN it lies 168% above the host's phonon bands. The light atom with the largest share is H (99%), which is nearest to W at 1.65 Å.", "r²SCAN": 2199.0, "HSE06": 2212.0, "PBEsol": 2078.0}], "agreement": {"margin": 10.0, "all methods": {"on_each_member's_sign": {"agree": 2, "disagree": 0}, "on_each_pair's_order": {"agree": 1, "disagree": 0}}, "HSE06 against r²SCAN": {"on_each_member's_sign": {"agree": 2, "disagree": 0}, "on_each_pair's_order": {"agree": 1, "disagree": 0}, "mean_difference": 5.0, "mean_absolute_difference_as_percent_of_the_mean_size": 0.4, "mean_absolute_difference_in_changes_between_members_as_percent_of_their_mean_size": 5.5}, "PBEsol against r²SCAN": {"on_each_member's_sign": {"agree": 2, "disagree": 0}, "on_each_pair's_order": {"agree": 1, "disagree": 0}, "mean_difference": -94.5, "mean_absolute_difference_as_percent_of_the_mean_size": 4.6, "mean_absolute_difference_in_changes_between_members_as_percent_of_their_mean_size": 18.3}}}]}